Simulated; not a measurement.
{"capacitor": "A film of polar (Pca2₁) Hf₀.₅Zr₀.₅O₂ (001), 8 cation planes thick, at the polar bulk's lattice, between Rh(001) electrodes", "model": "It's a periodic stack at 0 K, which starts as one domain with abrupt, coherent interfaces, though the search may move their outermost anions. One slab of the electrode joins the film's top to the next image's bottom, which shorts the capacitor. The cell's area is 26.4 Å², each plane has 2 of the film's cations, and the electrodes are strained onto it. The alloy is one ordered arrangement, with the same composition in every layer, so its gap can differ from a random alloy's. Unless a change is named, the film starts stoichiometric, with each face ending in half of a plane of O, one for each outermost cation. Polarisation is counted from the cubic fluorite's, with every O kept between its two planes of cations.", "method": "Plane-wave PAW DFT in VASP 6.6.1 at 520 eV, with 6 irreducible k-points, Gaussian smearing of 0.15 eV and no spin. For each face the learned potential PET-MAD proposed structures, from a basin-hopping search of the registry and the outermost atoms' places, at one orientation of the electrode. Where it found several low ones, they were ranked by three DFT steps each, in a film of 6 cation planes whose middle was held as in the bulk. The whole stack's atoms and its third cell vector were then relaxed in r²SCAN+rVV10, with PET-MAD proposing the steps. Every other method is a single point on that structure. A barrier is the distance from the Fermi level to the film's band edge, extrapolated to its outermost cations along the straight line of the electrostatic potential at its middle's atoms, whose slope is the field. In a polar (001) fluorite that line is fitted with a tail from each face, which falls to 31% a plane, so its field is the one that the middle would have without the faces' distortions. r²SCAN+rVV10's edges are those of a crystal that repeats the film's middle, on a Γ-centred mesh and without spin–orbit coupling. Each other method's edges are those, moved by its difference from r²SCAN+rVV10 in the bulk. r²SCAN+rVV10, PBEsol, LDA and RPBE, whose gaps are too small, are each self-consistent in the whole stack, as is TASK, whose gap is wider. The values with HSE06's edges keep r²SCAN+rVV10's potential and Fermi level in the stack. Here HSE06 is also self-consistent in the whole stack, electrode included, on a coarser mesh of 2 irreducible k-points. Its difference from r²SCAN+rVV10 on that mesh is added to r²SCAN+rVV10's values on the usual one. A hybrid isn't reliable in metals, so neither HSE06 value is a reference for the other. As a second code, Quantum ESPRESSO 7.5 repeats PBEsol on the same structure and k-points, with PseudoDojo's norm-conserving pseudopotentials at 84 Ry.", "known_errors": "These ideal interfaces miss our marks against measured ones, which are rough, oxidised and full of defects. Our 52 barriers with HSE06's edges are a mean of 0.6 eV (28%) off, counting three that we couldn't calculate as wholly wrong, and their changes between electrodes 0.47 eV (94%), with 71% of signs right. In GaN the Fermi level always came out too near the valence band, by up to 1.2 eV. In our own tests, HSE06 in the whole stack differed from its edges alone by a mean of 0.15 eV, and by up to 0.7 (25%). An electrode twice as thick moved two stacks' barriers by up to 0.07 eV (3%), and Quantum ESPRESSO matched VASP's PBEsol barriers to a mean of 0.01 eV (under 1%). Faces of nearly the same energy can have very different barriers, and the search can miss a lower one. Between HfO₂, Hf₀.₅Zr₀.₅O₂ and ZrO₂ on one electrode, beyond the usual shift between those films, 30% of the barriers differed by over 0.25 eV (14% of their mean), and the worst by 2.5 eV, which can reverse the change on switching. So such a difference may come from the face that was found, and not from the film or electrode.", "numerical_checks": "The relaxation took 5 DFT points, and left a largest force of 0.019 eV/Å. With the faces' tails fitted, r²SCAN+rVV10's voltage across the film, as the top's barrier less the bottom's, is 0.68 V, where a plain line gives 0.39. A single point with spin ended with no moment over 0.05 µB. A finer k-mesh moves PBEsol's barriers by up to 0.015 eV (0.4% of its gap), and the voltage across the film from 0.652 to 0.652 V (by 0%).", "doubts": ["The electrode is strained by up to 6.2%.", "Some of these results are doubtful; see the notes after them."], "the_film's_bulk": {"lattice": "stress-free", "atoms_in_its_cell": 12, "that_cell's_r²SCAN+rVV10_edges_A": [5.245, 5.035, 5.057], "angles_deg": [90.0, 90.0, 90.0], "gaps_eV": {"r²SCAN+rVV10": 4.59, "PBEsol": 4.03, "LDA": 3.97, "RPBE": 4.14, "TASK": 5.33, "HSE06": 5.75}, "the_polar_phase's_r²SCAN+rVV10_polarisation_across_the_film_uC_per_cm2": 54.7, "its_PBEsol_optical_permittivity": 5.22}, "the_electrodes": {"crystal": "fcc Rh", "face": "Rh(001)", "r²SCAN+rVV10_bulk_a_b_c_A": [3.795, 3.795, 3.795], "principal_strains_to_fit_the_film_percent": [-2.3, -6.2], "atomic_planes": 5, "atoms_in_its_first_plane": {"Rh": 4}}, "outcome_polarised_upwards": "It stays polar, with 112% of the bulk's polarisation across its middle.", "barriers_at_the_bottom_and_top_eV": {"HSE06's edges on r²SCAN+rVV10's line-up": {"for_electrons": [2.57, 3.25], "for_holes": [3.2, 2.52]}, "r²SCAN+rVV10": {"for_electrons": [2.15, 2.82], "for_holes": [2.46, 1.78]}, "PBEsol": {"for_electrons": [1.86, 2.51], "for_holes": [2.18, 1.53]}, "LDA": {"for_electrons": [1.81, 2.46], "for_holes": [2.18, 1.53]}, "RPBE": {"for_electrons": [1.92, 2.57], "for_holes": [2.23, 1.58]}, "TASK": {"for_electrons": [2.54, 3.27], "for_holes": [2.8, 2.07]}, "HSE06 in the whole stack": {"for_electrons": [2.65, 3.34], "for_holes": [3.12, 2.42]}, "PBEsol in Quantum ESPRESSO": {"for_electrons": [1.87, 2.53], "for_holes": [2.18, 1.52]}}, "upward_field_in_the_film_MV_per_cm": {"r²SCAN+rVV10": 3.8, "PBEsol": 3.7, "LDA": 3.7, "RPBE": 3.7, "TASK": 4.1, "HSE06 in the whole stack": 3.9, "PBEsol in Quantum ESPRESSO": 3.8}, "barriers_on_the_coarser_mesh_eV": {"r²SCAN+rVV10": {"for_electrons": [2.13, 2.86], "for_holes": [2.48, 1.75]}, "HSE06": {"for_electrons": [2.63, 3.38], "for_holes": [3.13, 2.39]}}, "notes_on_the_results": {"doubts": ["In this stack, the bottom electrode's planes 1, 2 and 3, counted from the film, rearranged, with atoms up to 0.6 Å (rms) from its crystal's sites.", "In this stack, the top electrode's planes 1, 2 and 3, counted from the film, rearranged, with atoms up to 0.6 Å (rms) from its crystal's sites."]}, "run_times": ["search for an interface's structure with the learned potential PET-MAD, 2 runs (44 atoms): 221 to 223 s each on 32 vCPUs (Intel Xeon).", "first relaxation of a capacitor with the learned potential PET-MAD, 8 runs (56 to 68 atoms): 10 to 18 s each on 8 vCPUs (AMD EPYC, Intel Xeon).", "PBEsol single points of a capacitor, and of a crystal that repeats its film's middle, in Quantum ESPRESSO (68 atoms): 972 s on 32 vCPUs (AMD EPYC)."]}